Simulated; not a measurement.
{"formula": "Pb4Ti2Ta2O13", "space_group": "Imm2", "property": "band gap", "method": {"name": "HSE06, without phonons or spin–orbit coupling, but for the values that name the coupling", "program": "dft", "known_error": "In our tests on 25 oxides of early transition metals to which it gave 2 to 4 eV, HSE06 missed the measured gap, mostly an edge of absorption, by 0.4 eV on average, and was usually too wide."}, "notes": ["The change that spin–orbit coupling makes to the gap is from HSE06 made self-consistent with it.", "Coordinates of k are in the reciprocal axes of the conventional cell."], "structure": {"cell": {"a": 7.353, "b": 7.42, "c": 10.499}, "sites": [["Pb", "4c", 0.2552, 0, 0], ["Pb", "4d", 0, 0.2626, 0.2409], ["Ti", "4c", 0.2477, 0, 0.5021], ["Ta", "4d", 0, 0.2511, 0.7563], ["O", "2a", 0, 0, 0.1216], ["O", "2a", 0, 0, 0.4526], ["O", "2a", 0, 0, 0.8277], ["O", "2b", 0, 0.5, 0.0769], ["O", "2b", 0, 0.5, 0.6903], ["O", "8e", 0.1887, 0.3112, 0.8845], ["O", "8e", 0.1971, 0.1963, 0.6346]], "relaxed_in": "r²SCAN", "starting_structure": "a guess, made by putting other elements into another crystal's structure, and relaxing or resizing it with learned potentials"}, "values": {"band_gap_eV": 2.57, "gap_type": "indirect", "valence_top_at": "zone-boundary point k = (0.5, 0, 0.5)", "conduction_bottom_at": "Γ", "least_direct_gap_eV": 3.2, "least_direct_gap_at": "Γ", "band_gap_with_spin_orbit_eV": 2.44, "least_direct_gap_with_spin_orbit_eV": 3.06}, "ground_state": {"method": "r²SCAN", "program": "dft", "energy_above_hull_meV_per_atom": 0, "band_gap_eV": 1.98, "band_gap_with_spin_orbit_eV": 1.86, "magnetic_order": "none"}, "run_times": {"this_property": ["HSE06 single point with band energies, 2 runs (21 atoms): 18 s (16 k-points, bands at 2 k-points) and 54 s (3×3×3 k-mesh, bands at 6 k-points) on 16 vCPUs (Intel Xeon).", "HSE06+SOC single point with band energies (21 atoms, 16 k-points, bands at 2 k-points): 3.3 min on 32 vCPUs (Intel Xeon).", "Together these used 2.1 vCPU-hours."]}}